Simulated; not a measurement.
{"formula": "RaCmCl5", "space_group": "C2/c", "property": "Bader charges", "method": {"name": "r²SCAN+rVV10, with Bader's analysis of the density", "program": "our DFT code", "known_error": "In our tests on over 100 crystals, our DFT code's and VASP's mean charges of an element differed by 0.01 e in the median, and by about 0.3 e at most, in perchlorates, where our DFT code's match a calculation with all the electrons."}, "notes": ["A Bader charge is not an oxidation state: in a salt it's usually smaller, and in an alloy it also counts how the atoms share the space.", "Our own script averages the atoms' charges, and gives any maximum of the density on a bond between two like atoms of a non-metal or metalloid to those atoms.", "The values leave out spin–orbit coupling.", "The remaining notes are on the crystal's structure and ground state.", "Nearly all the compounds of Cm and Ra from which the hull is built are copies of like elements' compounds, so a missing competing phase is likelier than usual.", "The gap of a halide in r²SCAN+rVV10 is typically 25 to 35% too narrow, by our tests.", "With spin–orbit coupling a gap in r²SCAN+rVV10 is usually too narrow, so it needn't be nearer the real one than the gap without.", "r²SCAN+rVV10 can choose the wrong magnetic order, or give one to a crystal that really has none."], "caution": "The crystal's structure or ground state is in some doubt; see the notes after the results.", "structure": {"cell": {"a": 5.585, "b": 19.519, "c": 6.916, "beta": 92.65}, "sites": [["Ra", "4e", 0, 0.1714, 0.25], ["Cm", "4e", 0, 0.4229, 0.25], ["Cl", "4e", 0, 0.8721, 0.25], ["Cl", "8f", 0.0084, 0.3119, 0.9969], ["Cl", "8f", 0.2453, 0.4688, 0.5953]], "relaxed_in": "r²SCAN+rVV10", "starting_structure": "a guess, made by putting other elements into another crystal's structure, with its cell estimated from like compounds, by learned potentials and a fit to DFT's volumes"}, "values": {"mean_charges_e": {"Ra": 1.67, "Cm": 2.08, "Cl": -0.75}, "mean_basin_volumes_Å3": {"Ra": 29.5, "Cm": 18.4, "Cl": 28.1}}, "ground_state": {"method": "r²SCAN+rVV10", "program": "our DFT code", "energy_above_hull_meV_per_atom": 0, "magnetic_order": "ferromagnetic", "kind_of_order_is_decided_in_this_method": false}, "notes_on_the_results": {"notes": ["The remaining notes are on the crystal's structure and ground state.", "The magnetic order is undecided, since the lowest states are too close to rank with confidence.", "The gap depends on the order: in r²SCAN+rVV10 and on the same k-points, another state, with opposed spins and no net moment, has a gap that is 0.11 eV wider."]}, "run_times": {"this_property": ["Our DFT code, r²SCAN+rVV10 single point with Bader charges (14 atoms, 144 k-points, spin-polarised): 76 s on 16 vCPUs (Intel Xeon)."]}}